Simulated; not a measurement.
{"series": "Adsorption of trimethylsilyl compounds, Me3SiX, on bare α-quartz SiO₂(0001), closed by siloxane bridges, beyond DFT", "what_changes": "the group X", "about": "These values are gathered from the members' own records, and the series may have further members that aren't given here. A pair of members is compared in the methods that have both. The methods disagree on it if two put it in opposite orders, each by more than any stated margin, and it's otherwise too close to tell if one is within that margin. Signs are counted likewise. A percentage is null where the mean size is within the margin. Agreement between methods doesn't show that they're right.", "quantities": [{"quantity": "adsorption energy, in eV", "methods_and_checks": ["Plane-wave PAW DFT, with one adsorbate in a periodic slab's cell. A learned potential proposed the poses, r²SCAN+rVV10 relaxed the best, and the other functionals took its lowest structure, which they relaxed again on metals and left as it was elsewhere, so another form may be lower in them. Each value is for the lowest structure found in which the adsorbate stays whole, counted from the clean slab and the free adsorbate, and is negative for binding. A member that reacted in every start, or in effect in its lowest structure, is missing. Reactions weren't searched for and no barrier was calculated, so a member with no remark on a lower product may be only metastable too. Members can also differ in their cell, as each one's coverage shows, and unlike surfaces in their slab's thickness and in how fully they're ended. The methods beyond DFT are single points on r²SCAN+rVV10's structures. The RPA takes the whole slab and PBEsol's orbitals, and rSE adds renormalised single excitations. A CCSD(T)-corrected value is RPA+rSE's on the slab, or failing that r²SCAN+rVV10's, plus CCSD(T)'s difference from it on a capped cluster."], "members": [{"member": "SiMe3Cl", "note": "0.7 per nm²; no bond to the surface; in r²SCAN+rVV10 its class is unchecked against measurements; in CCSD(T) its class is unchecked against measurements", "CCSD(T)-corrected": -0.29, "RPA+rSE": -0.3, "RPA": -0.24, "r²SCAN+rVV10": -0.34, "rev-vdW-DF2": -0.32, "RPBE-D3": -0.38, "HSE06-D3": -0.45, "ωB97M-V": -0.38}, {"member": "SiMe3(NMe2)", "note": "0.7 per nm²; no bond to the surface; in r²SCAN+rVV10 its class is unchecked against measurements; in CCSD(T) its class is unchecked against measurements", "CCSD(T)-corrected": -0.43, "RPA+rSE": -0.46, "RPA": -0.35, "r²SCAN+rVV10": -0.52, "rev-vdW-DF2": -0.47, "RPBE-D3": -0.54, "HSE06-D3": -0.62, "ωB97M-V": -0.59}], "agreement": {"margin": 0.05, "all methods": {"on_each_member's_sign": {"agree": 2, "disagree": 0}, "on_each_pair's_order": {"agree": 1, "disagree": 0}}, "RPA+rSE against CCSD(T)-corrected": {"on_each_member's_sign": {"agree": 2, "disagree": 0}, "on_each_pair's_order": {"agree": 1, "disagree": 0}, "mean_difference": -0.02, "mean_absolute_difference_as_percent_of_the_mean_size": 5.6, "mean_absolute_difference_in_changes_between_members_as_percent_of_their_mean_size": 14.3}, "RPA against CCSD(T)-corrected": {"on_each_member's_sign": {"agree": 2, "disagree": 0}, "on_each_pair's_order": {"agree": 1, "disagree": 0}, "mean_difference": 0.065, "mean_absolute_difference_as_percent_of_the_mean_size": 18.1, "mean_absolute_difference_in_changes_between_members_as_percent_of_their_mean_size": 21.4}, "r²SCAN+rVV10 against CCSD(T)-corrected": {"on_each_member's_sign": {"agree": 2, "disagree": 0}, "on_each_pair's_order": {"agree": 1, "disagree": 0}, "mean_difference": -0.07, "mean_absolute_difference_as_percent_of_the_mean_size": 19.4, "mean_absolute_difference_in_changes_between_members_as_percent_of_their_mean_size": 28.6}, "rev-vdW-DF2 against CCSD(T)-corrected": {"on_each_member's_sign": {"agree": 2, "disagree": 0}, "on_each_pair's_order": {"agree": 1, "disagree": 0}, "mean_difference": -0.035, "mean_absolute_difference_as_percent_of_the_mean_size": 9.7, "mean_absolute_difference_in_changes_between_members_as_percent_of_their_mean_size": 7.1}, "RPBE-D3 against CCSD(T)-corrected": {"on_each_member's_sign": {"agree": 2, "disagree": 0}, "on_each_pair's_order": {"agree": 1, "disagree": 0}, "mean_difference": -0.1, "mean_absolute_difference_as_percent_of_the_mean_size": 27.8, "mean_absolute_difference_in_changes_between_members_as_percent_of_their_mean_size": 14.3}, "HSE06-D3 against CCSD(T)-corrected": {"on_each_member's_sign": {"agree": 2, "disagree": 0}, "on_each_pair's_order": {"agree": 1, "disagree": 0}, "mean_difference": -0.175, "mean_absolute_difference_as_percent_of_the_mean_size": 48.6, "mean_absolute_difference_in_changes_between_members_as_percent_of_their_mean_size": 21.4}, "ωB97M-V against CCSD(T)-corrected": {"on_each_member's_sign": {"agree": 2, "disagree": 0}, "on_each_pair's_order": {"agree": 1, "disagree": 0}, "mean_difference": -0.125, "mean_absolute_difference_as_percent_of_the_mean_size": 34.7, "mean_absolute_difference_in_changes_between_members_as_percent_of_their_mean_size": 50.0}}}]}